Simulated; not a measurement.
{"series": "Wet etching by water, helped by F⁻, with 3 further water molecules: Si(OSiH₃)–OSiH₃, with OH or F on the centre", "what_changes": "the number of F groups on the centre", "about": "These values are gathered from the members' own records, and the series may have further members that aren't given here. A pair of members is compared in the methods that have both. The methods disagree on it if two put it in opposite orders, each by more than any stated margin, and it's otherwise too close to tell if one is within that margin. Signs are counted likewise. A percentage is null where the mean size is within the margin. Agreement between methods doesn't show that they're right.", "quantities": [{"quantity": "the free-energy barrier at 25 °C, in kJ/mol, as the largest rise from the separate reactants, their complex or an intermediate", "methods_and_checks": ["Each cluster is a free molecule, whose name gives the bond that breaks after a dash, or as atoms 1 and 2 of its SMILES, and one step's rate isn't a film's etch rate. The functionals' values are def2-TZVPD single points by PySCF 2.15.1, in SMD water unless another continuum is named, on B3LYP-D4's structures, which a learned potential proposed, and with B3LYP-D4's vibrations. Any CCSD(T) is Psi4 1.11's DLPNO, with MP2's correction to the basis limit and ωB97M-V's solvation. The separate reactants are the cluster alone, and the etchant with its waters, each at 1 mol/L but for water, which is pure. Every method's barrier is along the path whose top is the lowest found by ωB97M-V, though it may start from a minimum beside that path, and every method's highest free energy is on that same path, which needn't be the lowest by the other methods. These calculations missed their check against measurements. ωB97M-V's barriers are 13 kJ/mol (17%) off on average for molecules in water, and order 49 of 53 clearly different pairs rightly, but its differences are about as far off as the measured ones are large. Against films' etch rates it's 27 kJ/mol (30%) off for Si, Ge and their compounds, and 44 (54%) too low for metals' oxides. It orders only 24 of 35 clear pairs of films rightly, and wrongly makes nitride faster than silica in dilute HF, and Ge slower than Si in H₂O₂.", "Water's own path also runs in such a bath, so a barrier above water's doesn't mean that this etchant slows the step."], "members": [{"member": "Si(OSiH₃)(OH)₂–OSiH₃", "note": "Associative.", "ωB97M-V": 86.1, "PBE0-D3(BJ)": 89.7, "r²SCAN-D4": 78.7, "LC-ωPBE-D3(BJ)": 95.3, "ωB97M-V in C-PCM": 81.1}, {"member": "Si(OSiH₃)F₂–OSiH₃", "note": "Associative.", "ωB97M-V": 58.8, "PBE0-D3(BJ)": 64.2, "r²SCAN-D4": 54.3, "LC-ωPBE-D3(BJ)": 66.4, "ωB97M-V in C-PCM": 54.1}], "agreement": {"margin": 4.0, "all methods": {"on_each_member's_sign": {"agree": 2, "disagree": 0}, "on_each_pair's_order": {"agree": 1, "disagree": 0}}, "PBE0-D3(BJ) against ωB97M-V": {"on_each_member's_sign": {"agree": 2, "disagree": 0}, "on_each_pair's_order": {"agree": 1, "disagree": 0}, "mean_difference": 4.5, "mean_absolute_difference_as_percent_of_the_mean_size": 6.2, "mean_absolute_difference_in_changes_between_members_as_percent_of_their_mean_size": 6.6}, "r²SCAN-D4 against ωB97M-V": {"on_each_member's_sign": {"agree": 2, "disagree": 0}, "on_each_pair's_order": {"agree": 1, "disagree": 0}, "mean_difference": -5.95, "mean_absolute_difference_as_percent_of_the_mean_size": 8.2, "mean_absolute_difference_in_changes_between_members_as_percent_of_their_mean_size": 10.6}, "LC-ωPBE-D3(BJ) against ωB97M-V": {"on_each_member's_sign": {"agree": 2, "disagree": 0}, "on_each_pair's_order": {"agree": 1, "disagree": 0}, "mean_difference": 8.4, "mean_absolute_difference_as_percent_of_the_mean_size": 11.6, "mean_absolute_difference_in_changes_between_members_as_percent_of_their_mean_size": 5.9}, "ωB97M-V in C-PCM against ωB97M-V": {"on_each_member's_sign": {"agree": 2, "disagree": 0}, "on_each_pair's_order": {"agree": 1, "disagree": 0}, "mean_difference": -4.85, "mean_absolute_difference_as_percent_of_the_mean_size": 6.7, "mean_absolute_difference_in_changes_between_members_as_percent_of_their_mean_size": 1.1}}}, {"quantity": "the path's highest free energy above the separate reactants at 25 °C, in kJ/mol", "methods_and_checks": ["Each cluster is a free molecule, whose name gives the bond that breaks after a dash, or as atoms 1 and 2 of its SMILES, and one step's rate isn't a film's etch rate. The functionals' values are def2-TZVPD single points by PySCF 2.15.1, in SMD water unless another continuum is named, on B3LYP-D4's structures, which a learned potential proposed, and with B3LYP-D4's vibrations. Any CCSD(T) is Psi4 1.11's DLPNO, with MP2's correction to the basis limit and ωB97M-V's solvation. The separate reactants are the cluster alone, and the etchant with its waters, each at 1 mol/L but for water, which is pure. Every method's barrier is along the path whose top is the lowest found by ωB97M-V, though it may start from a minimum beside that path, and every method's highest free energy is on that same path, which needn't be the lowest by the other methods. These calculations missed their check against measurements. ωB97M-V's barriers are 13 kJ/mol (17%) off on average for molecules in water, and order 49 of 53 clearly different pairs rightly, but its differences are about as far off as the measured ones are large. Against films' etch rates it's 27 kJ/mol (30%) off for Si, Ge and their compounds, and 44 (54%) too low for metals' oxides. It orders only 24 of 35 clear pairs of films rightly, and wrongly makes nitride faster than silica in dilute HF, and Ge slower than Si in H₂O₂.", "Water's own path also runs in such a bath, so a barrier above water's doesn't mean that this etchant slows the step."], "members": [{"member": "Si(OSiH₃)(OH)₂–OSiH₃", "ωB97M-V": 86.1, "PBE0-D3(BJ)": 89.7, "r²SCAN-D4": 78.7, "LC-ωPBE-D3(BJ)": 95.3, "ωB97M-V in C-PCM": 81.1}, {"member": "Si(OSiH₃)F₂–OSiH₃", "ωB97M-V": 58.8, "PBE0-D3(BJ)": 64.2, "r²SCAN-D4": 54.3, "LC-ωPBE-D3(BJ)": 66.4, "ωB97M-V in C-PCM": 54.1}], "agreement": {"margin": 4.0, "all methods": {"on_each_member's_sign": {"agree": 2, "disagree": 0}, "on_each_pair's_order": {"agree": 1, "disagree": 0}}, "PBE0-D3(BJ) against ωB97M-V": {"on_each_member's_sign": {"agree": 2, "disagree": 0}, "on_each_pair's_order": {"agree": 1, "disagree": 0}, "mean_difference": 4.5, "mean_absolute_difference_as_percent_of_the_mean_size": 6.2, "mean_absolute_difference_in_changes_between_members_as_percent_of_their_mean_size": 6.6}, "r²SCAN-D4 against ωB97M-V": {"on_each_member's_sign": {"agree": 2, "disagree": 0}, "on_each_pair's_order": {"agree": 1, "disagree": 0}, "mean_difference": -5.95, "mean_absolute_difference_as_percent_of_the_mean_size": 8.2, "mean_absolute_difference_in_changes_between_members_as_percent_of_their_mean_size": 10.6}, "LC-ωPBE-D3(BJ) against ωB97M-V": {"on_each_member's_sign": {"agree": 2, "disagree": 0}, "on_each_pair's_order": {"agree": 1, "disagree": 0}, "mean_difference": 8.4, "mean_absolute_difference_as_percent_of_the_mean_size": 11.6, "mean_absolute_difference_in_changes_between_members_as_percent_of_their_mean_size": 5.9}, "ωB97M-V in C-PCM against ωB97M-V": {"on_each_member's_sign": {"agree": 2, "disagree": 0}, "on_each_pair's_order": {"agree": 1, "disagree": 0}, "mean_difference": -4.85, "mean_absolute_difference_as_percent_of_the_mean_size": 6.7, "mean_absolute_difference_in_changes_between_members_as_percent_of_their_mean_size": 1.1}}}]}